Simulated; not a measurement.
{"series": "The ideal strength of 1T crystals in shear on (0 0 0 1) along [1 -1 0 0]", "what_changes": "the crystal", "about": "These values are gathered from the members' own records, and the series may have further members that aren't given here. A pair of members is compared in the methods that have both. The methods disagree on it if two put it in opposite orders, each by more than any stated margin, and it's otherwise too close to tell if one is within that margin. Signs are counted likewise. A percentage is null where the mean size is within the margin. Agreement between methods doesn't show that they're right.", "quantities": [{"quantity": "the peak stress, in GPa", "methods_and_checks": ["The ideal strength is the first peak of the true stress against the engineering strain, along a path that keeps the cell's periodicity and the symmetry that the load leaves. It is an upper bound for a crystal with no defects, and real ones usually fail far below it. Each functional followed its own path in VASP 6.6.1 (a patched build), but any value of HSE06's is an estimate from a single point. On the cases calculated so far, the main method missed its check against published measurements, most of them taken from abstracts or at second hand: a crystal's lowest limit in shear differed from the stress at an indenter's first pop-in by 38% (1.9 GPa) at the median of 22 crystals, and was the higher in 12, and the order was right in 83% of the pairs whose measurements differ by over 30%. "], "members": [{"member": "1T-ZrS2", "rev-vdW-DF2": 0.5}, {"member": "1T-SnS2", "r2SCAN+rVV10": 0.38}, {"member": "1T-HfS2"}]}, {"quantity": "the strain at the peak, in per cent", "methods_and_checks": ["The ideal strength is the first peak of the true stress against the engineering strain, along a path that keeps the cell's periodicity and the symmetry that the load leaves. It is an upper bound for a crystal with no defects, and real ones usually fail far below it. Each functional followed its own path in VASP 6.6.1 (a patched build), but any value of HSE06's is an estimate from a single point. On the cases calculated so far, the main method missed its check against published measurements, most of them taken from abstracts or at second hand: a crystal's lowest limit in shear differed from the stress at an indenter's first pop-in by 38% (1.9 GPa) at the median of 22 crystals, and was the higher in 12, and the order was right in 83% of the pairs whose measurements differ by over 30%. "], "members": [{"member": "1T-ZrS2", "r2SCAN+rVV10": 8.8, "rev-vdW-DF2": 8.8, "optB88-vdW": 8.8}, {"member": "1T-SnS2", "r2SCAN+rVV10": 8.0, "rev-vdW-DF2": 8.8, "optB88-vdW": 8.8}, {"member": "1T-HfS2", "r2SCAN+rVV10": 8.7, "rev-vdW-DF2": 8.8, "optB88-vdW": 8.8}], "agreement": {"margin": 2.0, "all methods": {"on_each_member's_sign": {"agree": 3, "disagree": 0}, "on_each_pair's_order": {"agree": 0, "disagree": 0, "too_close_to_tell": 3}}, "rev-vdW-DF2 against r2SCAN+rVV10": {"on_each_member's_sign": {"agree": 3, "disagree": 0}, "on_each_pair's_order": {"agree": 0, "disagree": 0, "too_close_to_tell": 3}, "mean_difference": 0.3, "mean_absolute_difference_as_percent_of_the_mean_size": 3.5, "mean_absolute_difference_in_changes_between_members_as_percent_of_their_mean_size": null}, "optB88-vdW against r2SCAN+rVV10": {"on_each_member's_sign": {"agree": 3, "disagree": 0}, "on_each_pair's_order": {"agree": 0, "disagree": 0, "too_close_to_tell": 3}, "mean_difference": 0.3, "mean_absolute_difference_as_percent_of_the_mean_size": 3.5, "mean_absolute_difference_in_changes_between_members_as_percent_of_their_mean_size": null}}}]}